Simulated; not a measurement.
{"formula": "La2Pt2Ga", "space_group": "Cmmm", "property": "Bader charges", "method": {"name": "r²SCAN, with Bader's analysis of the density", "program": "our DFT code", "known_error": "In our tests on over 100 crystals, our DFT code's and VASP's mean charges of an element differed by 0.01 e in the median, and by about 0.3 e at most, in perchlorates, where our DFT code's match a calculation with all the electrons."}, "notes": ["A Bader charge is not an oxidation state: in a salt it's usually smaller, and in an alloy it also counts how the atoms share the space.", "Our own script averages the atoms' charges, and gives any maximum of the density on a bond between two like atoms of a non-metal or metalloid to those atoms.", "Electrons between the atoms, as in an electride, count as an atom's unless the density has a maximum there.", "The values leave out spin–orbit coupling."], "values": {"mean_charges_e": {"La": 1.5, "Pt": -1.26, "Ga": -0.49}, "mean_basin_volumes_Å3": {"La": 22.0, "Pt": 25.3, "Ga": 26.2}}, "structure": {"cell": {"a": 4.216, "b": 14.546, "c": 3.941}, "sites": [["La", "4i", 0, 0.131, 0], ["Pt", "4j", 0, 0.3191, 0.5], ["Ga", "2c", 0.5, 0, 0.5]], "relaxed_in": "r²SCAN", "starting_structure": "a guess, made by putting other elements into a known structure and scaling its cell"}, "ground_state": {"method": "r²SCAN", "program": "our DFT code", "energy_above_hull_meV_per_atom": 86, "magnetic_order": "none"}, "run_times": {"this_property": ["Our DFT code, r²SCAN single point with Bader charges (5 atoms, 792 k-points): 19 s on 4 vCPUs (AMD EPYC)."]}}